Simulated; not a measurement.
{"material": "I-42d AgGaS₂(101) on Pnma CaSnO₃(010)", "family": "junctions of semiconductors and insulators", "design": {"substrate": "CaSnO3", "film": "AgGaS2", "fit": 1}, "method": "One abrupt interface between two stoichiometric slabs in vacuum, at 0 K, with the film strained to the substrate. Indices are on the axes of each space group's standard setting. Each crystal was relaxed beforehand in r²SCAN+rVV10 in VASP. The learned potential PET-MAD ranked its faces and endings, and with D3 chose the arrangement, and but for magnetic metals and some other magnets set the film's thinning and inner displacements and each slab's far face, which DFT holds as they are. r²SCAN+rVV10 in our DFT code (PAW, 480 eV, dipole correction) relaxed up to 6 Å on each side of the interface, and the same atoms of each slab alone, for up to three pairs of endings. The values are those of the pair with the highest work of separation less the cost of its two cuts, which is the potential's less what the bare slabs gain in DFT. Band edges are those of the unstrained bulk crystals in HSE06, plus any spin–orbit shift from r²SCAN in VASP, lined up by the atoms' potentials in each slab's middle, and followed to the interface along any field there.", "check_against_measurements": {"summary": "The valence offsets were compared with published measurements on 103 pairs, whatever face was measured, and the conduction offsets on 40, many of them derived from measured gaps. They were 0.91 and 0.93 eV off (root mean square). Half of the valence offsets were within 0.38 eV, but 19 missed by over 1 eV, and the worst by 3.9 eV. Sorted afterwards, those with a face that is said to be made neutral by a partly filled plane, or with a warning of a field, did no better than predicting no change, and those with a gap of over 6 eV were about 1.2 eV off. The work and the dipole are unchecked. About a fifth of the library was added after this comparison: most of its magnets, ordered alloys and semimetals, every crystal of over 24 atoms, and those with Pr, Nd or a noble gas.", "properties": {"valence offset": {"bar": "missed, with a mean error in a change of 0.92 eV, against a bar of 0.35 and 1.76 for predicting no change", "least_change_taken_as_resolved": "0.95 eV"}, "conduction offset": {"bar": "missed, with a mean error in a change of 0.70 eV, against a bar of 0.35 and 1.42 for predicting no change", "least_change_taken_as_resolved": "0.95 eV"}}}, "known_limit": "Our DFT code often warns that a k-mesh, which is shifted off Γ, lacks the crystal's symmetry. For 107 bulk crystals with that warning, the HSE06 gaps were within 0.1 eV of VASP's. Its effect on the slabs is untested.", "warnings": ["Nothing tests how far the two crystals would react in time, or whether this interface could be grown. Other faces, endings or oxygen contents can give very different values."], "caution": "Some of these results are doubtful; see the notes after them.", "substrate": {"formula": "CaSnO3", "space_group": "Pnma", "lattice_lengths_A": [5.683, 7.885, 5.51], "face": "(010)", "cells_in_the_ending": 1, "outer_planes_before_relaxing": "O₂, Sn₂ at 0.4 Å, O₂ at 0.9 Å, Ca₂O₂ at 2.4 Å", "on_the_relaxed_bare_face": "each element's outermost atom lies at a depth of 0.0 Å for O, 0.4 Å for Sn and 2.3 Å for Ca", "hse06_gap_eV": 4.21, "r2scan_rvv10_gap_without_spin_orbit_coupling_eV": 3.25, "spin_orbit_coupling_included": true, "bare_ionisation_energy_eV": 7.58, "bare_electron_affinity_eV": 3.37}, "film": {"formula": "AgGaS2", "space_group": "I-42d", "lattice_lengths_A": [5.735, 5.735, 10.313], "face": "(101)", "cells_in_the_ending": 1, "outer_planes_before_relaxing": "S, Ga at 0.4 Å, S at 1.1 Å, Ga at 1.7 Å", "on_the_relaxed_bare_face": "each element's outermost atom lies at a depth of 0.0 Å for S, 1.0 Å for Ga and 3.1 Å for Ag", "note": "The lattice lengths are the unstrained crystal's, and the bare levels the strained film's.", "hse06_gap_eV": 2.27, "r2scan_rvv10_gap_without_spin_orbit_coupling_eV": 1.56, "spin_orbit_coupling_included": true, "bare_ionisation_energy_eV": 6.47, "bare_electron_affinity_eV": 4.2}, "fit": "2 cells of AgGaS₂(101) on 2 of CaSnO₃(010), with [010] along [001], in 62.6 Å² and 180 atoms; the film is strained by −3.7% and −3.9% in the plane and +4.2% along its normal", "values": {"valence_offset_eV": 2.12, "conduction_offset_eV": 0.18, "work_of_separation_J_per_m2": 1.16, "shortest_distance_across_A": 1.89, "interface_dipole_eV": 1.01, "alignment": "staggered (type II), with the lower conduction edge in CaSnO₃ and the higher valence edge in AgGaS₂"}, "standard_errors": {"work_of_separation_J_per_m2": 0.19, "valence_offset_eV": 0.39, "conduction_offset_eV": 0.39, "interface_dipole_eV": 0.34, "shortest_distance_across_A": 0.02}, "definitions": {"valence_offset_eV": "The film's valence edge less the substrate's.", "conduction_offset_eV": "The film's conduction edge less the substrate's.", "work_of_separation_J_per_m2": "The energy to part the interface into two relaxed slabs, with the film still strained.", "shortest_distance_across_A": "The shortest distance between an atom of the substrate and one of the film.", "interface_dipole_eV": "How far joining raises the film's levels against the substrate's, from where a common vacuum level puts them.", "standard_errors": "Rough allowances for tied endings, a field in a slab, charge in r²SCAN's bands or a semimetal's gap on the k-mesh. They aren't statistical, and leave out the method's own error."}, "search": ["the learned potential PET-MAD, with D3's dispersion, relaxed 64 placings of 4 pairs of endings, and has a work of separation of 0.84 J/m² for this one", "CaSnO₃ ends, before relaxing and in one cell of its face, in O₂, Sn₂ at 0.4 Å, O₂ at 0.9 Å, Ca₂O₂ at 2.4 Å", "AgGaS₂ ends, before relaxing and in one cell of its face, in S, Ga at 0.4 Å, S at 1.1 Å, Ga at 1.7 Å"], "other_endings": ["in the same DFT with AgGaS₂ ending in Ag, S at 0.6 Å, Ag at 1.3 Å, S at 2.1 Å, which ranks 0.39 J/m² behind: valence offset +1.71 eV, conduction offset −0.23 eV, dipole +0.27 eV and work of separation 0.77 J/m², with a bare ionisation energy of 6.14 eV for AgGaS₂ and Ag–O nearest across (its joined cell's furthest atom, of Ag, moved 1.96 Å; less sure, for a rearranged joined cell)", "in the same DFT with CaSnO₃ ending in Ca₂O₂, O₂ at 1.5 Å, Sn₂ at 2.0 Å, O₂ at 2.4 Å, which ranks 0.39 J/m² behind: valence offset +1.33 eV, conduction offset −0.60 eV, dipole +1.70 eV and work of separation 0.78 J/m², with a bare ionisation energy of 6.10 eV for CaSnO₃ and Ga–O nearest across (its joined cell's furthest atom, of Ga, moved 1.19 Å)", "another pair of endings ties with the first, in this ranking or in the potential's alone, so its values could have come first"], "bonding": "shortest distance across 1.89 Å (Ga–O, the film's atom first); contacts within 1.17 times their covalent radii and 0.7 Å of both atoms' shortest: Ga–O 4.8 per nm² at 1.89–1.92 Å, S–Sn 6.4 per nm² at 2.57–2.71 Å", "structure": {"cell_A": [[5.51, 0.0, 0.0], [0.0, 11.366, 0.0], [0.0, 0.0, 57.6]], "symbols": "Ca Ca O O O O Sn Sn O O Ca Ca O O O O Sn Sn O O Ca Ca O O O O Sn Sn O O Ca Ca O O O O Sn Sn O O Ca Ca O O O O Sn Sn O O Ca Ca O O O O Sn Sn O O Ca Ca O O O O Sn Sn O O Ca Ca O O O O Sn Sn O O Ca Ca O O O O Sn Sn O O Ca Ca O O O O Sn Sn O O Ag S Ag S Ga S Ga S Ag S Ag S Ga S Ga S Ag S Ag S Ga S Ga S Ag S Ag S Ga S Ga S Ag S Ag S Ga S Ga S Ag S Ag S Ga S Ga S Ag S Ag S Ga S Ga S Ag S Ag S Ga S Ga S Ag S Ag S Ga S Ga S Ag S Ag S Ga S Ga S", "substrate_atoms": 100, "positions_from_the_learned_potential_A": [[2.88, 0.35, 6.74], [5.38, 3.2, 6.74], [3.23, 2.62, 6.55], [5.04, 5.46, 6.56], [1.04, 1.75, 8.12], [1.72, 4.59, 8.12], [0.02, 0.01, 8.51], [2.74, 2.85, 8.51], [4.46, 3.94, 8.93], [3.8, 1.1, 8.93], [2.83, 5.37, 10.5], [5.44, 2.53, 10.5], [2.18, 3.06, 10.49], [0.57, 0.22, 10.49], [3.84, 1.14, 12.03], [4.42, 3.98, 12.03], [2.76, 2.84, 12.45], [0.0, 0.0, 12.45], [1.67, 4.54, 12.88], [1.09, 1.7, 12.88], [2.68, 0.31, 14.43], [0.08, 3.15, 14.43], [3.32, 2.62, 14.43], [4.94, 5.47, 14.43], [1.09, 1.7, 15.97], [1.67, 4.54, 15.97], [0.0, 0.0, 16.4], [2.76, 2.84, 16.4], [4.42, 3.98, 16.82], [3.84, 1.14, 16.82], [2.83, 5.38, 18.37], [5.43, 2.54, 18.37], [2.19, 3.06, 18.37], [0.57, 0.22, 18.37], [3.85, 1.14, 19.93], [4.41, 3.99, 19.88], [2.76, 2.84, 20.33], [5.51, 0.01, 20.34], [1.64, 4.51, 20.78], [1.1, 1.69, 20.76], [2.68, 0.25, 22.36], [0.13, 3.11, 22.31], [3.37, 2.7, 22.3], [4.92, 5.36, 22.31], [1.2, 1.63, 23.74], [1.57, 4.45, 23.96], [5.51, 0.06, 24.31], [2.81, 2.84, 24.24], [4.53, 3.93, 24.91], [3.82, 1.13, 24.57], [2.88, 6.04, 6.74], [5.38, 8.88, 6.74], [3.23, 8.3, 6.55], [5.04, 11.14, 6.56], [1.04, 7.43, 8.12], [1.72, 10.27, 8.12], [0.02, 5.69, 8.51], [2.74, 8.53, 8.51], [4.46, 9.63, 8.93], [3.8, 6.78, 8.93], [2.83, 11.05, 10.5], [5.44, 8.21, 10.5], [2.18, 8.75, 10.49], [0.57, 5.9, 10.49], [3.84, 6.82, 12.03], [4.42, 9.67, 12.03], [2.76, 8.52, 12.45], [0.0, 5.68, 12.45], [1.67, 10.22, 12.88], [1.09, 7.38, 12.88], [2.68, 5.99, 14.43], [0.08, 8.83, 14.43], [3.32, 8.31, 14.43], [4.94, 11.15, 14.43], [1.09, 7.38, 15.97], [1.67, 10.22, 15.97], [0.0, 5.68, 16.4], [2.76, 8.52, 16.4], [4.42, 9.67, 16.82], [3.84, 6.82, 16.82], [2.83, 11.06, 18.37], [5.43, 8.22, 18.37], [2.19, 8.74, 18.37], [0.57, 5.9, 18.37], [3.84, 6.82, 19.96], [4.43, 9.66, 19.92], [2.75, 8.53, 20.32], [5.5, 5.66, 20.33], [1.66, 10.23, 20.75], [1.09, 7.36, 20.74], [2.64, 5.97, 22.31], [0.06, 8.83, 22.2], [3.3, 8.45, 22.3], [4.93, 11.13, 22.35], [1.03, 7.31, 23.7], [1.45, 10.06, 23.81], [5.38, 5.79, 24.24], [2.64, 8.46, 24.24], [4.12, 9.81, 25.07], [3.61, 6.73, 24.34], [5.38, 5.67, 50.56], [3.63, 7.15, 51.05], [2.67, 2.74, 49.9], [1.6, 4.9, 49.15], [2.95, 6.75, 48.94], [4.42, 2.77, 48.14], [0.13, 4.55, 47.45], [4.25, 6.28, 47.11], [2.99, 2.39, 46.1], [1.31, 4.2, 45.54], [3.01, 5.96, 44.96], [4.28, 2.08, 44.0], [0.17, 3.79, 43.61], [4.43, 5.54, 42.92], [0.17, 7.29, 42.24], [1.52, 3.32, 41.85], [3.02, 5.12, 40.89], [1.31, 6.88, 40.31], [0.26, 2.96, 39.73], [4.28, 4.76, 38.77], [0.17, 6.48, 38.38], [1.67, 2.54, 37.7], [2.92, 4.29, 37.02], [1.52, 6.0, 36.63], [0.26, 2.12, 35.67], [4.06, 3.88, 35.09], [0.26, 5.65, 34.51], [1.52, 1.76, 33.55], [2.92, 3.48, 33.16], [1.67, 5.23, 32.48], [2.92, 6.97, 31.79], [4.45, 3.17, 31.51], [0.57, 4.9, 30.01], [3.94, 6.47, 29.8], [2.84, 3.09, 29.62], [1.89, 4.33, 27.67], [2.94, 6.38, 27.63], [4.33, 2.21, 27.69], [5.24, 3.94, 26.71], [5.05, 6.2, 26.84], [2.63, 11.36, 50.56], [0.87, 1.47, 51.05], [5.43, 8.42, 49.9], [4.36, 10.58, 49.15], [0.19, 1.07, 48.94], [1.66, 8.45, 48.14], [2.89, 10.23, 47.45], [1.5, 0.6, 47.11], [0.24, 8.07, 46.1], [4.06, 9.88, 45.54], [0.26, 0.28, 44.96], [1.52, 7.76, 44.0], [2.92, 9.48, 43.61], [1.67, 11.22, 42.92], [2.92, 1.6, 42.24], [4.28, 9.0, 41.85], [0.26, 10.8, 40.89], [4.06, 1.2, 40.31], [3.01, 8.65, 39.73], [1.52, 10.44, 38.77], [2.92, 0.79, 38.38], [4.43, 8.22, 37.7], [0.17, 9.97, 37.02], [4.28, 0.32, 36.63], [3.02, 7.8, 35.67], [1.31, 9.56, 35.09], [3.01, 11.33, 34.51], [4.28, 7.45, 33.55], [0.17, 9.16, 33.16], [4.43, 10.91, 32.48], [0.17, 1.29, 31.79], [1.45, 8.62, 31.33], [3.0, 10.35, 30.47], [1.53, 0.98, 30.06], [0.35, 8.06, 29.06], [4.49, 10.18, 28.52], [0.29, 0.63, 28.24], [1.91, 8.28, 26.87], [3.23, 10.18, 26.67], [1.59, 0.42, 26.44]], "relaxed_positions_A": [[2.88, 0.35, 6.74], [5.38, 3.2, 6.74], [3.23, 2.62, 6.55], [5.04, 5.46, 6.56], [1.04, 1.75, 8.12], [1.72, 4.59, 8.12], [0.02, 0.01, 8.51], [2.74, 2.85, 8.51], [4.46, 3.94, 8.93], [3.8, 1.1, 8.93], [2.83, 5.37, 10.5], [5.44, 2.53, 10.5], [2.18, 3.06, 10.49], [0.57, 0.22, 10.49], [3.84, 1.14, 12.03], [4.42, 3.98, 12.03], [2.76, 2.84, 12.45], [0.0, 0.0, 12.45], [1.67, 4.54, 12.88], [1.09, 1.7, 12.88], [2.68, 0.31, 14.43], [0.08, 3.15, 14.43], [3.32, 2.62, 14.43], [4.94, 5.47, 14.43], [1.09, 1.7, 15.97], [1.67, 4.54, 15.97], [0.0, 0.0, 16.4], [2.76, 2.84, 16.4], [4.42, 3.98, 16.82], [3.84, 1.14, 16.82], [2.83, 5.38, 18.37], [5.43, 2.54, 18.37], [2.19, 3.06, 18.37], [0.57, 0.22, 18.37], [3.85, 1.15, 19.91], [4.4, 4.0, 19.87], [2.76, 2.85, 20.34], [5.51, 0.02, 20.35], [1.66, 4.54, 20.72], [1.09, 1.71, 20.76], [2.68, 0.32, 22.38], [0.11, 3.12, 22.33], [3.34, 2.69, 22.3], [4.89, 5.42, 22.28], [1.19, 1.66, 23.78], [1.62, 4.5, 23.72], [5.51, 0.07, 24.32], [2.79, 2.86, 24.29], [4.65, 3.84, 24.71], [3.82, 1.12, 24.55], [2.88, 6.04, 6.74], [5.38, 8.88, 6.74], [3.23, 8.3, 6.55], [5.04, 11.14, 6.56], [1.04, 7.43, 8.12], [1.72, 10.27, 8.12], [0.02, 5.69, 8.51], [2.74, 8.53, 8.51], [4.46, 9.63, 8.93], [3.8, 6.78, 8.93], [2.83, 11.05, 10.5], [5.44, 8.21, 10.5], [2.18, 8.75, 10.49], [0.57, 5.9, 10.49], [3.84, 6.82, 12.03], [4.42, 9.67, 12.03], [2.76, 8.52, 12.45], [0.0, 5.68, 12.45], [1.67, 10.22, 12.88], [1.09, 7.38, 12.88], [2.68, 5.99, 14.43], [0.08, 8.83, 14.43], [3.32, 8.31, 14.43], [4.94, 11.15, 14.43], [1.09, 7.38, 15.97], [1.67, 10.22, 15.97], [0.0, 5.68, 16.4], [2.76, 8.52, 16.4], [4.42, 9.67, 16.82], [3.84, 6.82, 16.82], [2.83, 11.06, 18.37], [5.43, 8.22, 18.37], [2.19, 8.74, 18.37], [0.57, 5.9, 18.37], [3.84, 6.84, 19.93], [4.44, 9.66, 19.93], [2.75, 8.54, 20.33], [5.5, 5.67, 20.33], [1.68, 10.24, 20.75], [1.09, 7.38, 20.72], [2.65, 5.98, 22.25], [0.06, 8.86, 22.18], [3.33, 8.35, 22.34], [4.92, 11.14, 22.33], [1.02, 7.33, 23.66], [1.45, 10.1, 23.72], [5.49, 5.73, 24.2], [2.61, 8.53, 24.23], [4.17, 9.78, 25.01], [3.58, 6.63, 24.49], [5.46, 5.46, 50.61], [3.7, 6.94, 51.1], [2.75, 2.53, 49.96], [1.68, 4.69, 49.2], [3.02, 6.54, 49.0], [4.49, 2.56, 48.2], [0.21, 4.34, 47.5], [4.33, 6.07, 47.16], [3.07, 2.18, 46.15], [1.38, 3.99, 45.59], [3.09, 5.75, 45.01], [4.35, 1.87, 44.05], [0.24, 3.58, 43.66], [4.5, 5.33, 42.98], [0.24, 7.08, 42.3], [1.6, 3.11, 41.9], [3.09, 4.91, 40.94], [1.38, 6.67, 40.36], [0.33, 2.75, 39.79], [4.35, 4.55, 38.83], [0.24, 6.27, 38.43], [1.74, 2.33, 37.75], [3.0, 4.08, 37.07], [1.6, 5.79, 36.68], [0.34, 1.91, 35.72], [4.14, 3.67, 35.14], [0.33, 5.44, 34.56], [1.6, 1.55, 33.6], [3.0, 3.27, 33.21], [1.74, 5.02, 32.53], [3.0, 6.76, 31.85], [4.36, 2.81, 31.48], [0.15, 4.93, 30.63], [3.63, 6.1, 29.77], [2.72, 3.56, 29.43], [2.18, 3.94, 26.63], [3.07, 6.14, 26.27], [4.47, 2.17, 27.81], [5.39, 3.66, 26.48], [5.22, 5.92, 26.87], [2.7, 11.15, 50.61], [0.94, 1.26, 51.1], [5.5, 8.22, 49.96], [4.43, 10.37, 49.2], [0.27, 0.86, 49.0], [1.74, 8.24, 48.2], [2.96, 10.02, 47.5], [1.57, 0.39, 47.16], [0.31, 7.86, 46.15], [4.14, 9.67, 45.59], [0.33, 0.07, 45.01], [1.6, 7.55, 44.05], [3.0, 9.27, 43.66], [1.74, 11.01, 42.98], [3.0, 1.39, 42.3], [4.35, 8.79, 41.9], [0.34, 10.59, 40.94], [4.14, 0.99, 40.36], [3.09, 8.44, 39.79], [1.6, 10.24, 38.83], [3.0, 0.59, 38.43], [4.5, 8.01, 37.75], [0.24, 9.76, 37.07], [4.35, 0.11, 36.68], [3.09, 7.59, 35.72], [1.38, 9.36, 35.14], [3.09, 11.12, 34.56], [4.35, 7.24, 33.6], [0.24, 8.95, 33.21], [4.5, 10.7, 32.53], [0.24, 1.08, 31.85], [1.58, 8.51, 31.41], [3.04, 10.36, 30.46], [1.65, 1.07, 30.06], [-0.01, 7.75, 29.65], [4.61, 9.98, 28.53], [0.38, 0.51, 28.31], [2.01, 8.14, 26.7], [3.34, 10.06, 26.69], [1.64, 0.26, 26.47]], "largest_force_eV_per_A": 0.062}, "notes_on_the_results": {"warnings": ["The joined cell has rearranged, moving an atom of S in AgGaS₂ by 1.9 Å, and another search could end elsewhere."]}, "run_times": ["structure search with the learned potential PET-MAD and D3 (180 atoms): 448 s on 16 vCPUs (AMD EPYC).", "r²SCAN+rVV10 potentials and edges of a bulk crystal in our DFT code, 2 runs (8 to 20 atoms): 6 s each on 16 vCPUs (AMD EPYC).", "HSE06 band edges of a bulk crystal in our DFT code (20 atoms): 8 s on 60 vCPUs (AMD EPYC).", "HSE06 band edges of a bulk crystal in our DFT code (8 atoms): 11 s on 16 vCPUs (AMD EPYC).", "r²SCAN+rVV10 relaxation of a slab in our DFT code, 7 runs (80 to 180 atoms): 70 to 1,784 s each on 16 vCPUs (AMD EPYC, Intel Xeon).", "r²SCAN+rVV10 single point of a slab in our DFT code, 7 runs (80 to 180 atoms): 50 to 333 s each on 16 vCPUs (AMD EPYC, Intel Xeon)."]}